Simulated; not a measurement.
{"material": "P-6m2 NbN(10-10) on P2₁/c Ba₃P₁₄(011)", "family": "metals on semiconductors and insulators", "design": {"substrate": "Ba3P14", "film": "NbN P-6m2", "fit": 1}, "method": "One abrupt interface between two stoichiometric slabs in vacuum, at 0 K, with the film strained to the substrate. Indices are on the axes of each space group's standard setting. Each crystal was relaxed beforehand in r²SCAN+rVV10 in VASP. The learned potential PET-MAD ranked its faces and endings, and with D3 chose the arrangement, and but for magnetic metals and some other magnets set the film's thinning and inner displacements and each slab's far face, which DFT holds as they are. r²SCAN+rVV10 in our DFT code (PAW, 480 eV, dipole correction) relaxed up to 6 Å on each side of the interface, and the same atoms of each slab alone, for up to three pairs of endings. The values are those of the pair with the highest work of separation less the cost of its two cuts, which is the potential's less what the bare slabs gain in DFT. Band edges are those of the unstrained bulk crystals in HSE06, plus any spin–orbit shift from r²SCAN in VASP, lined up by the atoms' potentials in each slab's middle, and followed to the interface along any field there.", "check_against_measurements": {"summary": "The barriers were compared with published measurements on 249 pairs, whatever face was measured and with a pair's two barriers related by its measured gap, and were 0.45 eV off for electrons and 0.53 for holes (root mean square), with the largest misses on wide gaps. Their differences between two substrates under one metal beat predicting none, though for electrons only narrowly without the gaps of over 5 eV, but those between two metals on one substrate didn't: they were 0.44 eV off against 0.38, though 70% of those measured at 0.2 eV or more had the right sign. The works were compared with those of 62 pairs, mostly from liquid drops on ceramics or glass and then raised by 28% (the median by which the solid metals' calculated surface energies exceed their liquids' measured surface tensions), and were 0.76 J/m² too high on average, most of all on nitrides, SiC and diamond, and their differences were worse than predicting none (1.04 against 0.54 J/m²). The dipole is unchecked. Where two metals' barriers were calculated to differ by 0.65 eV or more, the measured difference was typically a third of that, so a ranking of metals is the calculation's, and may not hold in real contacts. The 25 electron barriers that were calculated at 0.6 eV or less, with 1.5 eV or more for holes, were 0.5 eV too low on average. About a fifth of the library was added after this comparison: most of its magnets, ordered alloys and semimetals, every crystal of over 24 atoms, and those with Pr, Nd or a noble gas. Eleven electron barriers with those metals, seven of them Cr's, were then 0.77 eV off, or 0.43 without Cr on BN, which was 2.2 eV too low. Three more were stopped unfinished.", "properties": {"electron barrier": {"bar": "missed, with an error in a change of substrate of 0.63 eV, against a bar of 0.40 and 1.31 for predicting no change", "least_change_taken_as_resolved": "0.65 eV"}, "hole barrier": {"bar": "missed, with an error in a change of substrate of 0.80 eV, against a bar of 0.40 and 1.71 for predicting no change", "least_change_taken_as_resolved": "0.8 eV"}}, "failed": {"a barrier's change between two metals on one substrate": "an error of 0.44 eV, against a bar of 0.40 and 0.38 for predicting no change", "work of separation": "an error in a change of 1.04 J/m², against a bar of 0.45 and 0.54 for predicting no change"}}, "warnings": ["Only those faces of Ba₃P₁₄ that have small cells were tried, so it may have one of lower energy.", "Nothing tests how far the two crystals would react in time, or whether this interface could be grown. Other faces, endings or oxygen contents can give very different values."], "caution": "Some of these results are doubtful; see the notes after them.", "substrate": {"formula": "Ba3P14", "space_group": "P2_1/c", "lattice_lengths_A": [6.536, 12.994, 11.892], "face": "(011)", "cells_in_the_ending": 1, "outer_planes_before_relaxing": "P, BaP at 1.2 Å, P at 1.5 Å, P at 2.0 Å (the cut goes through a plane of P₂, and leaves it partly filled, with P)", "on_the_relaxed_bare_face": "each element's outermost atom lies at a depth of 0.0 Å for P and 1.5 Å for Ba", "hse06_gap_eV": 2.43, "r2scan_rvv10_gap_without_spin_orbit_coupling_eV": 1.98, "spin_orbit_coupling_included": true, "bare_ionisation_energy_eV": 5.39, "bare_electron_affinity_eV": 2.96}, "film": {"formula": "NbN", "space_group": "P-6m2", "lattice_lengths_A": [2.948, 2.948, 2.873], "face": "(10-10)", "cells_in_the_ending": 1, "outer_planes_before_relaxing": "N, Nb at 0.9 Å, N at 2.6 Å", "on_the_relaxed_bare_face": "each element's outermost atom lies at a depth of 0.0 Å for N and 0.6 Å for Nb", "note": "The lattice lengths are the unstrained crystal's, and the bare levels the strained film's.", "bare_work_function_eV": 5.6}, "fit": "13 cells of NbN(10-10) on 1 of Ba₃P₁₄(011), with [1-21-6] along [100], in 107.1 Å² and 232 atoms; the film is strained by +2.3% and −4.9% in the plane and +0.8% along its normal", "values": {"electron_barrier_eV": 1.11, "hole_barrier_eV": 1.33, "work_of_separation_J_per_m2": 0.51, "shortest_distance_across_A": 1.7, "interface_dipole_eV": 1.54}, "standard_errors": {}, "definitions": {"electron_barrier_eV": "The substrate's conduction edge less the Fermi level.", "hole_barrier_eV": "The Fermi level less the substrate's valence edge.", "work_of_separation_J_per_m2": "The energy to part the interface into two relaxed slabs, with the film still strained.", "shortest_distance_across_A": "The shortest distance between an atom of the substrate and one of the film.", "interface_dipole_eV": "How far joining raises the film's levels against the substrate's, from where a common vacuum level puts them."}, "search": ["the learned potential PET-MAD, with D3's dispersion, relaxed 32 placings, and has a work of separation of 0.45 J/m² for this one", "Ba₃P₁₄ ends, before relaxing and in one cell of its face, in P, BaP at 1.2 Å, P at 1.5 Å, P at 2.0 Å (the cut goes through a plane of P₂, and leaves it partly filled, with P)", "NbN ends, before relaxing and in one cell of its face, in N, Nb at 0.9 Å, N at 2.6 Å"], "other_endings": [], "bonding": "shortest distance across 1.70 Å (N–P, the film's atom first); contacts within 1.17 times their covalent radii and 0.7 Å of both atoms' shortest: N–P 0.9 per nm² at 1.70 Å, N–Ba 1.9 per nm² at 2.82–3.24 Å", "structure": {"cell_A": [[6.536, 0.0, 0.0], [-0.079, 16.387, 0.0], [0.0, 0.0, 51.84]], "symbols": "P P Ba P P P P P P P Ba P P P P P Ba Ba P P P P P Ba P P P P P P P P Ba P P Ba P P P P P P P Ba P P P P P P Ba Ba P P P P P Ba P P P P P P P P Ba P P Ba P P P P P P P P Ba P P P P P Ba Ba P P P P P Ba P P P P P P P Ba P P Nb N Nb N Nb N Nb N Nb N Nb N Nb N Nb N Nb N Nb N Nb N Nb N Nb N Nb N Nb N Nb N Nb N Nb N Nb N Nb N Nb N Nb N Nb N Nb N Nb N Nb N Nb N Nb N Nb N Nb N Nb N Nb N Nb N Nb N Nb N Nb N Nb N Nb N Nb N Nb N Nb N Nb N Nb N Nb N Nb N Nb N Nb N Nb N Nb N Nb N Nb N Nb N Nb N Nb N Nb N Nb N Nb N Nb N Nb N Nb N Nb N Nb N Nb N Nb N Nb N", "substrate_atoms": 102, "positions_from_the_learned_potential_A": [[4.07, 11.39, 6.82], [2.62, 12.72, 7.62], [1.8, 9.46, 8.29], [5.43, 11.33, 8.53], [5.77, 13.47, 8.91], [3.74, 14.06, 9.01], [0.5, 6.12, 9.35], [2.55, 6.59, 9.85], [4.07, 10.75, 10.17], [2.62, 12.31, 9.91], [1.18, 15.76, 10.29], [5.82, 7.81, 10.25], [5.3, 1.7, 10.73], [0.72, 9.05, 11.29], [6.01, 5.81, 11.32], [2.2, 7.53, 11.81], [3.24, 4.07, 11.83], [6.4, 12.14, 11.88], [4.1, 0.33, 11.96], [0.24, 2.2, 12.21], [5.55, 15.29, 12.59], [0.91, 6.11, 12.89], [0.51, 0.3, 13.46], [5.05, 8.33, 13.63], [3.47, 12.19, 13.63], [2.03, 13.77, 13.68], [3.75, 1.39, 13.85], [5.77, 1.99, 14.25], [2.46, 10.35, 14.38], [3.96, 5.45, 14.73], [0.44, 10.9, 14.85], [0.8, 13.01, 15.33], [4.48, 15.01, 15.59], [2.56, 6.71, 15.79], [3.74, 11.55, 15.81], [1.82, 3.24, 16.01], [5.5, 5.24, 16.27], [5.86, 7.36, 16.75], [2.34, 12.8, 16.87], [3.84, 7.9, 17.22], [0.53, 16.27, 17.35], [2.63, 0.47, 17.76], [4.27, 4.48, 17.92], [1.25, 9.93, 17.98], [2.83, 6.07, 17.97], [5.87, 1.56, 18.14], [5.33, 12.09, 18.68], [0.73, 2.91, 19.08], [6.06, 16.01, 19.32], [2.27, 1.48, 19.68], [3.15, 14.28, 19.76], [6.46, 6.08, 19.76], [4.11, 10.69, 19.84], [0.24, 12.55, 20.2], [5.65, 9.26, 20.44], [1.05, 0.08, 20.84], [0.51, 10.61, 21.38], [5.13, 2.24, 21.54], [3.55, 6.1, 21.54], [2.1, 7.69, 21.6], [3.75, 11.7, 21.76], [5.77, 12.29, 22.17], [2.54, 4.27, 22.3], [3.96, 15.75, 22.65], [0.52, 4.81, 22.77], [0.88, 6.93, 23.25], [4.56, 8.93, 23.5], [2.64, 0.62, 23.71], [3.82, 5.46, 23.72], [1.82, 13.54, 23.93], [5.5, 15.54, 24.19], [5.94, 1.27, 24.67], [2.42, 6.72, 24.79], [3.92, 1.82, 25.13], [0.61, 10.18, 25.27], [2.63, 10.78, 25.67], [4.27, 14.78, 25.84], [2.83, 16.37, 25.89], [1.33, 3.84, 25.89], [5.88, 11.88, 26.05], [5.49, 6.06, 26.62], [0.75, 13.26, 26.95], [6.15, 9.96, 27.3], [2.28, 11.83, 27.56], [3.15, 8.1, 27.68], [6.5, 0.04, 27.61], [4.21, 4.66, 27.73], [0.4, 6.38, 28.17], [5.69, 3.15, 28.26], [1.09, 10.45, 28.79], [0.61, 4.4, 29.26], [5.11, 12.68, 29.29], [3.52, 16.08, 29.39], [2.3, 1.45, 29.37], [3.89, 5.65, 29.67], [5.94, 6.11, 30.15], [2.34, 14.35, 30.14], [0.35, 15.06, 30.55], [0.87, 0.76, 30.9], [4.79, 3.01, 31.43], [3.71, 15.41, 31.51], [2.61, 0.81, 32.23], [5.71, 3.75, 45.02], [3.71, 3.12, 44.15], [4.97, 2.49, 42.47], [2.95, 1.86, 41.59], [5.71, 3.75, 39.88], [3.71, 3.12, 39.01], [4.96, 2.49, 37.31], [2.96, 1.86, 36.42], [4.26, 1.25, 34.74], [3.72, 3.13, 34.02], [0.67, 6.28, 45.02], [5.2, 5.64, 44.15], [6.46, 5.01, 42.47], [4.45, 4.38, 41.59], [0.67, 6.27, 39.88], [5.2, 5.64, 39.01], [6.46, 5.02, 37.31], [4.45, 4.39, 36.45], [5.73, 3.78, 34.76], [5.2, 5.63, 34.03], [1.7, 2.49, 45.02], [6.23, 1.86, 44.15], [0.95, 1.23, 42.47], [5.48, 0.6, 41.59], [1.7, 2.49, 39.88], [6.23, 1.86, 39.01], [0.95, 1.23, 37.3], [5.49, 0.6, 36.44], [0.08, 16.33, 34.69], [6.22, 1.88, 34.02], [3.19, 5.02, 45.02], [1.19, 4.38, 44.15], [2.45, 3.75, 42.47], [0.43, 3.12, 41.59], [3.19, 5.01, 39.88], [1.19, 4.38, 39.01], [2.44, 3.75, 37.3], [0.45, 3.12, 36.44], [1.69, 2.54, 34.7], [1.18, 4.38, 34.04], [4.69, 7.54, 45.02], [2.68, 6.91, 44.15], [3.94, 6.27, 42.47], [1.93, 5.64, 41.59], [4.69, 7.53, 39.88], [2.68, 6.91, 39.01], [3.94, 6.28, 37.31], [1.93, 5.65, 36.43], [3.19, 5.03, 34.7], [2.68, 6.9, 34.04], [6.19, 10.06, 45.02], [4.18, 9.43, 44.15], [5.44, 8.8, 42.47], [3.43, 8.17, 41.59], [6.18, 10.06, 39.88], [4.18, 9.43, 39.01], [5.44, 8.79, 37.3], [3.43, 8.16, 36.42], [4.68, 7.53, 34.68], [4.17, 9.42, 34.04], [1.15, 12.58, 45.02], [5.68, 11.95, 44.15], [0.4, 11.32, 42.47], [4.92, 10.69, 41.59], [1.14, 12.58, 39.88], [5.67, 11.95, 39.01], [0.4, 11.31, 37.3], [4.92, 10.68, 36.42], [6.18, 10.05, 34.68], [5.67, 11.94, 34.02], [2.17, 8.8, 45.02], [0.16, 8.17, 44.15], [1.42, 7.53, 42.47], [5.95, 6.9, 41.59], [2.17, 8.8, 39.88], [0.16, 8.17, 39.01], [1.42, 7.53, 37.3], [5.95, 6.9, 36.42], [0.67, 6.29, 34.67], [0.16, 8.17, 34.03], [3.67, 11.32, 45.02], [1.66, 10.69, 44.15], [2.92, 10.06, 42.47], [0.91, 9.43, 41.59], [3.66, 11.32, 39.88], [1.66, 10.69, 39.01], [2.92, 10.05, 37.3], [0.91, 9.42, 36.42], [2.17, 8.8, 34.68], [1.66, 10.68, 34.04], [5.16, 13.84, 45.02], [3.16, 13.21, 44.15], [4.41, 12.58, 42.47], [2.4, 11.95, 41.59], [5.16, 13.84, 39.88], [3.15, 13.21, 39.01], [4.42, 12.57, 37.31], [2.4, 11.94, 36.43], [3.66, 11.3, 34.69], [3.15, 13.2, 34.05], [0.12, 16.36, 45.02], [4.65, 15.73, 44.15], [5.91, 15.1, 42.47], [3.9, 14.47, 41.59], [0.12, 16.36, 39.88], [4.65, 15.73, 39.01], [5.92, 15.1, 37.3], [3.9, 14.46, 36.44], [5.16, 13.82, 34.69], [4.65, 15.73, 34.08], [2.64, 15.1, 45.02], [0.64, 14.47, 44.15], [1.89, 13.84, 42.47], [6.42, 13.21, 41.59], [2.64, 15.1, 39.88], [0.63, 14.47, 39.01], [1.9, 13.84, 37.3], [6.42, 13.2, 36.42], [1.14, 12.57, 34.68], [0.64, 14.46, 34.04], [4.22, 1.23, 45.02], [2.21, 0.6, 44.15], [3.39, 16.36, 42.47], [1.38, 15.73, 41.59], [4.22, 1.23, 39.88], [2.21, 0.6, 39.01], [3.39, 16.36, 37.3], [1.38, 15.73, 36.41], [2.65, 15.04, 34.72], [2.22, 0.58, 33.89]], "relaxed_positions_A": [[4.07, 11.39, 6.82], [2.62, 12.72, 7.62], [1.8, 9.46, 8.29], [5.43, 11.33, 8.53], [5.77, 13.47, 8.91], [3.74, 14.06, 9.01], [0.5, 6.12, 9.35], [2.55, 6.59, 9.85], [4.07, 10.75, 10.17], [2.62, 12.31, 9.91], [1.18, 15.76, 10.29], [5.82, 7.81, 10.25], [5.3, 1.7, 10.73], [0.72, 9.05, 11.29], [6.01, 5.81, 11.32], [2.2, 7.53, 11.81], [3.24, 4.07, 11.83], [6.4, 12.14, 11.88], [4.1, 0.33, 11.96], [0.24, 2.2, 12.21], [5.55, 15.29, 12.59], [0.91, 6.11, 12.89], [0.51, 0.3, 13.46], [5.05, 8.33, 13.63], [3.47, 12.19, 13.63], [2.03, 13.77, 13.68], [3.75, 1.39, 13.85], [5.77, 1.99, 14.25], [2.46, 10.35, 14.38], [3.96, 5.45, 14.73], [0.44, 10.9, 14.85], [0.8, 13.01, 15.33], [4.48, 15.01, 15.59], [2.56, 6.71, 15.79], [3.74, 11.55, 15.81], [1.82, 3.24, 16.01], [5.5, 5.24, 16.27], [5.86, 7.36, 16.75], [2.34, 12.8, 16.87], [3.84, 7.9, 17.22], [0.53, 16.27, 17.35], [2.63, 0.47, 17.76], [4.27, 4.48, 17.92], [1.25, 9.93, 17.98], [2.83, 6.07, 17.97], [5.87, 1.56, 18.14], [5.33, 12.09, 18.68], [0.73, 2.91, 19.08], [6.06, 16.01, 19.32], [2.27, 1.48, 19.68], [3.15, 14.28, 19.76], [6.46, 6.08, 19.76], [4.11, 10.69, 19.84], [0.24, 12.55, 20.2], [5.65, 9.26, 20.44], [1.05, 0.08, 20.84], [0.51, 10.61, 21.38], [5.13, 2.24, 21.54], [3.55, 6.1, 21.54], [2.1, 7.69, 21.6], [3.75, 11.7, 21.76], [5.77, 12.29, 22.17], [2.54, 4.27, 22.3], [3.96, 15.75, 22.65], [0.52, 4.81, 22.77], [0.88, 6.93, 23.25], [4.56, 8.93, 23.5], [2.64, 0.62, 23.71], [3.82, 5.46, 23.72], [1.82, 13.54, 23.93], [5.5, 15.54, 24.19], [5.94, 1.27, 24.67], [2.42, 6.72, 24.79], [3.92, 1.82, 25.13], [0.61, 10.18, 25.27], [2.63, 10.78, 25.67], [4.27, 14.78, 25.84], [2.83, 16.37, 25.89], [1.33, 3.84, 25.89], [5.88, 11.88, 26.06], [5.45, 6.05, 26.59], [0.73, 13.27, 26.95], [6.16, 9.97, 27.31], [2.29, 11.85, 27.56], [3.14, 8.1, 27.69], [6.51, 0.04, 27.62], [4.18, 4.65, 27.72], [0.35, 6.42, 28.14], [5.69, 3.16, 28.26], [1.1, 10.47, 28.79], [0.59, 4.44, 29.25], [5.09, 12.67, 29.31], [3.47, 16.09, 29.35], [2.29, 1.48, 29.37], [3.85, 5.65, 29.66], [5.9, 6.17, 30.13], [2.26, 14.38, 30.08], [0.3, 15.08, 30.57], [0.86, 0.79, 30.92], [4.74, 3.04, 31.4], [3.66, 15.36, 31.49], [2.6, 0.75, 32.25], [5.73, 3.75, 45.04], [3.72, 3.12, 44.16], [4.98, 2.49, 42.48], [2.97, 1.86, 41.6], [5.72, 3.75, 39.9], [3.72, 3.12, 39.02], [4.98, 2.49, 37.33], [2.97, 1.86, 36.43], [4.27, 1.25, 34.75], [3.72, 3.14, 34.02], [0.69, 6.28, 45.04], [5.22, 5.64, 44.16], [6.47, 5.01, 42.48], [4.46, 4.38, 41.6], [0.68, 6.27, 39.9], [5.21, 5.64, 39.02], [6.47, 5.02, 37.32], [4.47, 4.39, 36.46], [5.74, 3.78, 34.76], [5.21, 5.62, 34.04], [1.71, 2.49, 45.04], [6.24, 1.86, 44.16], [0.96, 1.23, 42.48], [5.49, 0.6, 41.6], [1.71, 2.49, 39.9], [6.24, 1.86, 39.02], [0.96, 1.23, 37.31], [5.49, 0.61, 36.46], [0.09, 16.33, 34.71], [6.21, 1.88, 34.05], [3.21, 5.01, 45.04], [1.2, 4.38, 44.16], [2.46, 3.75, 42.48], [0.45, 3.12, 41.6], [3.2, 5.01, 39.9], [1.2, 4.38, 39.02], [2.46, 3.75, 37.31], [0.46, 3.12, 36.46], [1.7, 2.54, 34.72], [1.19, 4.37, 34.08], [4.7, 7.54, 45.04], [2.7, 6.9, 44.16], [3.95, 6.27, 42.48], [1.94, 5.64, 41.6], [4.7, 7.53, 39.9], [2.69, 6.9, 39.02], [3.95, 6.28, 37.31], [1.95, 5.65, 36.44], [3.21, 5.04, 34.72], [2.69, 6.9, 34.06], [6.2, 10.06, 45.04], [4.19, 9.43, 44.16], [5.45, 8.79, 42.48], [3.44, 8.16, 41.6], [6.2, 10.06, 39.9], [4.19, 9.43, 39.02], [5.45, 8.79, 37.31], [3.44, 8.17, 36.43], [4.71, 7.54, 34.69], [4.19, 9.42, 34.05], [1.16, 12.58, 45.04], [5.69, 11.95, 44.16], [0.41, 11.32, 42.48], [4.94, 10.69, 41.6], [1.16, 12.58, 39.9], [5.69, 11.95, 39.02], [0.41, 11.31, 37.31], [4.94, 10.68, 36.44], [6.2, 10.05, 34.69], [5.68, 11.95, 34.04], [2.18, 8.8, 45.04], [0.18, 8.17, 44.16], [1.43, 7.53, 42.48], [5.96, 6.9, 41.6], [2.18, 8.79, 39.9], [0.17, 8.17, 39.02], [1.43, 7.54, 37.31], [5.96, 6.91, 36.43], [0.69, 6.29, 34.69], [0.17, 8.17, 34.05], [3.68, 11.32, 45.04], [1.67, 10.69, 44.16], [2.93, 10.06, 42.48], [0.92, 9.43, 41.6], [3.68, 11.32, 39.9], [1.67, 10.69, 39.02], [2.93, 10.05, 37.31], [0.92, 9.43, 36.44], [2.18, 8.8, 34.69], [1.67, 10.68, 34.05], [5.18, 13.84, 45.04], [3.17, 13.21, 44.16], [4.43, 12.58, 42.48], [2.42, 11.95, 41.6], [5.17, 13.84, 39.9], [3.17, 13.21, 39.02], [4.43, 12.57, 37.31], [2.42, 11.94, 36.44], [3.67, 11.3, 34.7], [3.17, 13.21, 34.07], [0.14, 16.36, 45.04], [4.66, 15.73, 44.16], [5.92, 15.1, 42.48], [3.91, 14.47, 41.6], [0.13, 16.36, 39.9], [4.66, 15.73, 39.02], [5.93, 15.1, 37.32], [3.91, 14.46, 36.45], [5.18, 13.82, 34.71], [4.68, 15.75, 34.12], [2.66, 15.1, 45.04], [0.65, 14.47, 44.16], [1.91, 13.84, 42.48], [6.43, 13.21, 41.6], [2.65, 15.1, 39.9], [0.65, 14.47, 39.02], [1.91, 13.84, 37.31], [6.43, 13.2, 36.44], [1.15, 12.56, 34.7], [0.65, 14.47, 34.07], [4.23, 1.23, 45.04], [2.22, 0.6, 44.16], [3.4, 16.36, 42.48], [1.39, 15.73, 41.6], [4.23, 1.23, 39.9], [2.22, 0.6, 39.02], [3.4, 16.36, 37.32], [1.4, 15.73, 36.43], [2.65, 15.04, 34.73], [2.23, 0.58, 33.9]], "largest_force_eV_per_A": 0.034}, "notes_on_the_results": {"known_limit": "Against measurements of liquid metals on crystals with a gap, this method's works of separation did worse than predicting no change. They are those of ideal, clean faces, and can be many times the measured ones, above all on diamond, SiC and nitrides. ", "warnings": ["Ba₃P₁₄'s bare levels, and so the dipole, are those of its partly filled plane, and may be far from a real surface's. So may the line-up, where the crystals hardly bond."]}, "run_times": ["structure search with the learned potential PET-MAD and D3 (232 atoms): 479 s on 16 vCPUs (AMD EPYC).", "r²SCAN+rVV10 potentials and edges of a bulk crystal in our DFT code (34 atoms): 13 s on 16 vCPUs (AMD EPYC).", "HSE06 band edges of a bulk crystal in our DFT code (34 atoms): 10 s on 60 vCPUs (AMD EPYC).", "r²SCAN+rVV10 relaxation of a slab in our DFT code, 3 runs (102 to 232 atoms): 177 to 1,497 s each on 16 vCPUs (AMD EPYC, Intel Xeon).", "r²SCAN+rVV10 single point of a slab in our DFT code (232 atoms): 375 s on 60 vCPUs (Intel Xeon).", "r²SCAN+rVV10 single point of a slab in our DFT code, 2 runs (102 to 130 atoms): 153 to 240 s each on 16 vCPUs (AMD EPYC, Intel Xeon)."]}